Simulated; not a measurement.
{"formula": "RaSrY4O8", "space_group": "Pmc2_1", "property": "Bader charges", "method": {"name": "r²SCAN, with Bader's analysis of the density", "program": "our DFT code", "known_error": "In our tests on over 100 crystals, our DFT code's and VASP's mean charges of an element differed by 0.01 e in the median, and by about 0.3 e at most, in perchlorates, where our DFT code's match a calculation with all the electrons."}, "notes": ["A Bader charge is not an oxidation state: in a salt it's usually smaller, and in an alloy it also counts how the atoms share the space.", "Our own script averages the atoms' charges, and gives any maximum of the density on a bond between two like atoms of a non-metal or metalloid to those atoms.", "The values leave out spin–orbit coupling.", "The remaining notes are on the crystal's structure and ground state.", "Nearly all the compounds of Ra from which the hull is built are copies of like elements' compounds, so a missing competing phase is likelier than usual.", "The gap in r²SCAN is typically 20 to 30% too narrow, by our tests."], "structure": {"cell": {"a": 3.445, "b": 12.111, "c": 10.337}, "sites": [["Ra", "2a", 0, 0.0995, 0], ["Sr", "2b", 0.5, 0.3986, 0.493], ["Y", "2a", 0, 0.146, 0.6704], ["Y", "2a", 0, 0.3641, 0.1701], ["Y", "2b", 0.5, 0.1464, 0.3261], ["Y", "2b", 0.5, 0.3675, 0.8195], ["O", "2a", 0, 0.0347, 0.2664], ["O", "2a", 0, 0.2749, 0.3694], ["O", "2a", 0, 0.3321, 0.6689], ["O", "2a", 0, 0.4224, 0.9567], ["O", "2b", 0.5, 0.0961, 0.5374], ["O", "2b", 0.5, 0.1825, 0.813], ["O", "2b", 0.5, 0.2374, 0.1325], ["O", "2b", 0.5, 0.4666, 0.2312]], "relaxed_in": "r²SCAN", "starting_structure": "a guess, made by putting other elements into another crystal's structure, with its cell estimated from like compounds, by learned potentials and a fit to DFT's volumes"}, "values": {"mean_charges_e": {"Ra": 1.54, "Sr": 1.58, "Y": 2.19, "O": -1.49}, "mean_basin_volumes_Å3": {"Ra": 24.6, "Sr": 16.9, "Y": 12.6, "O": 15.5}}, "ground_state": {"method": "r²SCAN", "program": "our DFT code", "energy_above_hull_meV_per_atom": 12, "magnetic_order": "none"}, "run_times": {"this_property": ["Our DFT code, r²SCAN single point with Bader charges (28 atoms, 108 k-points): 51 s on 16 vCPUs (Intel Xeon)."]}}